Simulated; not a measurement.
{"series": "Ordered monolayers: R = dodecyl; bare Rh(111); 3.22 molecules per nm²", "what_changes": "the head", "about": "These values are gathered from the members' own records, and the series may have further members that aren't given here. A pair of members is compared in the methods that have both. The methods disagree on it if two put it in opposite orders, each by more than any stated margin, and it's otherwise too close to tell if one is within that margin. Signs are counted likewise. A percentage is null where the mean size is within the margin. Agreement between methods doesn't show that they're right.", "quantities": [{"quantity": "the energy of the equation, per molecule, in eV", "methods_and_checks": ["Plane-wave PAW DFT in VASP 6.6.1, at 0 K with no vibrations. rev-vdW-DF2 relaxed the structures, and r²SCAN+rVV10, optB88-vdW and BEEF-vdW are single points on those. These calculations missed our marks against measured monolayers, as their changes of work function are off by 69 to 87%, mostly too negative, and their energies are unchecked. A second, harder search of 55 random layers found a packing over 0.1 eV lower for 3 of them, by up to 0.3 eV (16%). It moved their changes of work function, which depend strongly on the packing, by about 0.14 eV (12%) on average, and by up to 1.6 eV."], "members": [{"member": "R–PO(OH)₂ → RPO₃* + H₂", "rev-vdW-DF2": -1.69, "r²SCAN+rVV10": -1.96, "optB88-vdW": -2.2, "BEEF-vdW": -1.02}, {"member": "R–PO(OH)₂ → RPO₃H* + ½ H₂", "rev-vdW-DF2": -2.38, "r²SCAN+rVV10": -2.64, "optB88-vdW": -2.87, "BEEF-vdW": -1.85}], "agreement": {"margin": 0.1, "all methods": {"on_each_member's_sign": {"agree": 2, "disagree": 0}, "on_each_pair's_order": {"agree": 1, "disagree": 0}}, "r²SCAN+rVV10 against rev-vdW-DF2": {"on_each_member's_sign": {"agree": 2, "disagree": 0}, "on_each_pair's_order": {"agree": 1, "disagree": 0}, "mean_difference": -0.265, "mean_absolute_difference_as_percent_of_the_mean_size": 13.0, "mean_absolute_difference_in_changes_between_members_as_percent_of_their_mean_size": 1.4}, "optB88-vdW against rev-vdW-DF2": {"on_each_member's_sign": {"agree": 2, "disagree": 0}, "on_each_pair's_order": {"agree": 1, "disagree": 0}, "mean_difference": -0.5, "mean_absolute_difference_as_percent_of_the_mean_size": 24.6, "mean_absolute_difference_in_changes_between_members_as_percent_of_their_mean_size": 2.9}, "BEEF-vdW against rev-vdW-DF2": {"on_each_member's_sign": {"agree": 2, "disagree": 0}, "on_each_pair's_order": {"agree": 1, "disagree": 0}, "mean_difference": 0.6, "mean_absolute_difference_as_percent_of_the_mean_size": 29.5, "mean_absolute_difference_in_changes_between_members_as_percent_of_their_mean_size": 20.3}}}, {"quantity": "the change of work function, in eV", "methods_and_checks": ["Plane-wave PAW DFT in VASP 6.6.1, at 0 K with no vibrations. rev-vdW-DF2 relaxed the structures, and r²SCAN+rVV10, optB88-vdW and BEEF-vdW are single points on those. These calculations missed our marks against measured monolayers, as their changes of work function are off by 69 to 87%, mostly too negative, and their energies are unchecked. A second, harder search of 55 random layers found a packing over 0.1 eV lower for 3 of them, by up to 0.3 eV (16%). It moved their changes of work function, which depend strongly on the packing, by about 0.14 eV (12%) on average, and by up to 1.6 eV."], "members": [{"member": "R–PO(OH)₂ → RPO₃* + H₂", "rev-vdW-DF2": -0.83, "r²SCAN+rVV10": -0.67, "optB88-vdW": -0.78, "BEEF-vdW": -0.59}, {"member": "R–PO(OH)₂ → RPO₃H* + ½ H₂", "rev-vdW-DF2": -1.41, "r²SCAN+rVV10": -1.34, "optB88-vdW": -1.36, "BEEF-vdW": -1.22}], "agreement": {"margin": 0.3, "all methods": {"on_each_member's_sign": {"agree": 2, "disagree": 0}, "on_each_pair's_order": {"agree": 1, "disagree": 0}}, "r²SCAN+rVV10 against rev-vdW-DF2": {"on_each_member's_sign": {"agree": 2, "disagree": 0}, "on_each_pair's_order": {"agree": 1, "disagree": 0}, "mean_difference": 0.115, "mean_absolute_difference_as_percent_of_the_mean_size": 10.3, "mean_absolute_difference_in_changes_between_members_as_percent_of_their_mean_size": 15.5}, "optB88-vdW against rev-vdW-DF2": {"on_each_member's_sign": {"agree": 2, "disagree": 0}, "on_each_pair's_order": {"agree": 1, "disagree": 0}, "mean_difference": 0.05, "mean_absolute_difference_as_percent_of_the_mean_size": 4.5, "mean_absolute_difference_in_changes_between_members_as_percent_of_their_mean_size": 0.0}, "BEEF-vdW against rev-vdW-DF2": {"on_each_member's_sign": {"agree": 2, "disagree": 0}, "on_each_pair's_order": {"agree": 1, "disagree": 0}, "mean_difference": 0.215, "mean_absolute_difference_as_percent_of_the_mean_size": 19.2, "mean_absolute_difference_in_changes_between_members_as_percent_of_their_mean_size": 8.6}}}]}